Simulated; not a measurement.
{"series": "Selective deposition: Ru(EtCp)(dmpd) [(2,4-dimethylpentadienyl)(ethylcyclopentadienyl)ruthenium] on a layer of each inhibitor on methylated amorphous SiO₂ (a model of SiOCH), with 2.8 Si–CH₃ and 1.4 OH per nm²", "what_changes": "the inhibitor", "about": "These values are gathered from the members' own records, and the series may have further members that aren't given here. A pair of members is compared in the methods that have both. The methods disagree on it if two put it in opposite orders, each by more than any stated margin, and it's otherwise too close to tell if one is within that margin. Signs are counted likewise. A percentage is null where the mean size is within the margin. Agreement between methods doesn't show that they're right.", "quantities": [{"quantity": "the whole precursor's adsorption energy on the full layer, in eV", "methods_and_checks": ["Plane-wave PAW DFT on slabs in the DFT code. Learned potentials proposed the structures, r²SCAN+rVV10 converged them, and any other method is a single point on those. Energies have no zero-point terms. Each member has the fastest of its searched reactions, by transition-state theory at 250 °C and 10 Pa, so the sort can change along the series. A product can fall back until its by-product leaves, or until a further step uses it up, which is assumed to take a second. An H atom that splits off an arriving molecule on a metal is assumed not to return. The layer is one packing in a small periodic cell, on an ideal slab, and a missing molecule repeats in every cell. A real layer has a range of gaps, and boundaries and dirt, and can spread aside to make room. A co-reactant can also change it, as by hydrolysing a silane's remaining ligands. So these numbers don't say whether a real film grows. No barrier in a layer has been checked against a measurement. Forty cases on layers were searched again, from another seed and with twice the effort. In r²SCAN+rVV10, 76 bound states moved by 0.06 eV on average (5% of the binding), and three were lower by 0.2 to 0.9 eV. 126 reactions' tops moved by 0.15 eV (13% of their mean distance from the gas's level): 12 were lower by 0.2 to 1.3 eV, and 14 higher by 0.2 to 1.0. So the fastest rate at 250 °C moved over a hundredfold on 17 of 75 faces. Both searches share their potentials and their rules for sites, and can miss the same path. These are calculated steps on ideal slabs, and no forecast of whether or where a film grows, even where the methods agree. A rule that we built on such steps called 22 of 50 published cases of selective deposition rightly (44%), where always saying “no selectivity” gets 25."], "members": [{"member": "AcOH [acetic acid]", "r²SCAN+rVV10": -0.67, "rev-vdW-DF2": -0.62, "optB88-vdW": -0.9, "HSE06-D3(BJ)": -0.79, "ωB97M-V": -0.77}, {"member": "BuPO₃H₂ [butylphosphonic acid]", "r²SCAN+rVV10": -0.86, "rev-vdW-DF2": -0.77, "optB88-vdW": -1.13, "HSE06-D3(BJ)": -0.97, "ωB97M-V": -0.96}, {"member": "SiMe₂(NMe₂)₂ [bis(dimethylamino)dimethylsilane]", "r²SCAN+rVV10": -0.74, "rev-vdW-DF2": -0.66, "optB88-vdW": -0.97, "HSE06-D3(BJ)": -0.83, "ωB97M-V": -0.85}, {"member": "SiMe₃(NMe₂) [(dimethylamino)trimethylsilane]", "r²SCAN+rVV10": -0.7, "rev-vdW-DF2": -0.62, "optB88-vdW": -0.92, "HSE06-D3(BJ)": -0.77, "ωB97M-V": -0.8}], "agreement": {"margin": 0.1, "all methods": {"on_each_member's_sign": {"agree": 4, "disagree": 0}, "on_each_pair's_order": {"agree": 3, "disagree": 0, "too_close_to_tell": 3}}, "rev-vdW-DF2 against r²SCAN+rVV10": {"on_each_member's_sign": {"agree": 4, "disagree": 0}, "on_each_pair's_order": {"agree": 3, "disagree": 0, "too_close_to_tell": 3}, "mean_difference": 0.075, "mean_absolute_difference_as_percent_of_the_mean_size": 10.1, "mean_absolute_difference_in_changes_between_members_as_percent_of_their_mean_size": 19.7}, "optB88-vdW against r²SCAN+rVV10": {"on_each_member's_sign": {"agree": 4, "disagree": 0}, "on_each_pair's_order": {"agree": 3, "disagree": 0, "too_close_to_tell": 3}, "mean_difference": -0.237, "mean_absolute_difference_as_percent_of_the_mean_size": 32.0, "mean_absolute_difference_in_changes_between_members_as_percent_of_their_mean_size": 24.6}, "HSE06-D3(BJ) against r²SCAN+rVV10": {"on_each_member's_sign": {"agree": 4, "disagree": 0}, "on_each_pair's_order": {"agree": 3, "disagree": 0, "too_close_to_tell": 3}, "mean_difference": -0.0975, "mean_absolute_difference_as_percent_of_the_mean_size": 13.1, "mean_absolute_difference_in_changes_between_members_as_percent_of_their_mean_size": 27.9}, "ωB97M-V against r²SCAN+rVV10": {"on_each_member's_sign": {"agree": 4, "disagree": 0}, "on_each_pair's_order": {"agree": 3, "disagree": 0, "too_close_to_tell": 3}, "mean_difference": -0.103, "mean_absolute_difference_as_percent_of_the_mean_size": 13.8, "mean_absolute_difference_in_changes_between_members_as_percent_of_their_mean_size": 4.9}}}, {"quantity": "the energy of the fastest reaction's top on the full layer, from the reactants, in eV", "methods_and_checks": ["Plane-wave PAW DFT on slabs in the DFT code. Learned potentials proposed the structures, r²SCAN+rVV10 converged them, and any other method is a single point on those. Energies have no zero-point terms. Each member has the fastest of its searched reactions, by transition-state theory at 250 °C and 10 Pa, so the sort can change along the series. A product can fall back until its by-product leaves, or until a further step uses it up, which is assumed to take a second. An H atom that splits off an arriving molecule on a metal is assumed not to return. The layer is one packing in a small periodic cell, on an ideal slab, and a missing molecule repeats in every cell. A real layer has a range of gaps, and boundaries and dirt, and can spread aside to make room. A co-reactant can also change it, as by hydrolysing a silane's remaining ligands. So these numbers don't say whether a real film grows. No barrier in a layer has been checked against a measurement. Forty cases on layers were searched again, from another seed and with twice the effort. In r²SCAN+rVV10, 76 bound states moved by 0.06 eV on average (5% of the binding), and three were lower by 0.2 to 0.9 eV. 126 reactions' tops moved by 0.15 eV (13% of their mean distance from the gas's level): 12 were lower by 0.2 to 1.3 eV, and 14 higher by 0.2 to 1.0. So the fastest rate at 250 °C moved over a hundredfold on 17 of 75 faces. Both searches share their potentials and their rules for sites, and can miss the same path. These are calculated steps on ideal slabs, and no forecast of whether or where a film grows, even where the methods agree. A rule that we built on such steps called 22 of 50 published cases of selective deposition rightly (44%), where always saying “no selectivity” gets 25."], "members": [{"member": "AcOH [acetic acid]", "note": "O–H* + Ru(EtCp)(dmpd) → O–Ru(EtCp)* + Hdmpd. Its top is a constrained structure, and no saddle.", "r²SCAN+rVV10": 0.86, "rev-vdW-DF2": 0.96, "optB88-vdW": 0.55, "HSE06-D3(BJ)": 0.84, "ωB97M-V": 0.77}, {"member": "BuPO₃H₂ [butylphosphonic acid]", "note": "[C₄H₉O₃P]H* + Ru(EtCp)(dmpd) → [C₄H₉O₃P]Ru(EtCp)* + Hdmpd, where the inhibitor's group is in square brackets. Its top is a constrained structure, and no saddle.", "r²SCAN+rVV10": 0.82, "rev-vdW-DF2": 0.88, "optB88-vdW": 0.58, "HSE06-D3(BJ)": 0.84, "ωB97M-V": 0.82}, {"member": "SiMe₂(NMe₂)₂ [bis(dimethylamino)dimethylsilane]", "note": "O–H* + Ru(EtCp)(dmpd) → O–Ru(EtCp)* + Hdmpd. Its top is a constrained structure, and no saddle.", "r²SCAN+rVV10": 1.14, "rev-vdW-DF2": 1.23, "optB88-vdW": 0.76, "HSE06-D3(BJ)": 1.17, "ωB97M-V": 1.12}, {"member": "SiMe₃(NMe₂) [(dimethylamino)trimethylsilane]", "note": "O–H* + Ru(EtCp)(dmpd) → O–Ru(EtCp)* + Hdmpd. Its top is a constrained structure, and no saddle.", "r²SCAN+rVV10": 1.08, "rev-vdW-DF2": 1.16, "optB88-vdW": 0.74, "HSE06-D3(BJ)": 1.07, "ωB97M-V": 1.02}], "agreement": {"margin": 0.1, "all methods": {"on_each_member's_sign": {"agree": 4, "disagree": 0}, "on_each_pair's_order": {"agree": 4, "disagree": 0, "too_close_to_tell": 2}}, "rev-vdW-DF2 against r²SCAN+rVV10": {"on_each_member's_sign": {"agree": 4, "disagree": 0}, "on_each_pair's_order": {"agree": 4, "disagree": 0, "too_close_to_tell": 2}, "mean_difference": 0.0825, "mean_absolute_difference_as_percent_of_the_mean_size": 8.5, "mean_absolute_difference_in_changes_between_members_as_percent_of_their_mean_size": 11.0}, "optB88-vdW against r²SCAN+rVV10": {"on_each_member's_sign": {"agree": 4, "disagree": 0}, "on_each_pair's_order": {"agree": 4, "disagree": 0, "too_close_to_tell": 2}, "mean_difference": -0.318, "mean_absolute_difference_as_percent_of_the_mean_size": 32.6, "mean_absolute_difference_in_changes_between_members_as_percent_of_their_mean_size": 38.1}, "HSE06-D3(BJ) against r²SCAN+rVV10": {"on_each_member's_sign": {"agree": 4, "disagree": 0}, "on_each_pair's_order": {"agree": 4, "disagree": 0, "too_close_to_tell": 2}, "mean_difference": 0.005, "mean_absolute_difference_as_percent_of_the_mean_size": 2.1, "mean_absolute_difference_in_changes_between_members_as_percent_of_their_mean_size": 15.3}, "ωB97M-V against r²SCAN+rVV10": {"on_each_member's_sign": {"agree": 4, "disagree": 0}, "on_each_pair's_order": {"agree": 4, "disagree": 0, "too_close_to_tell": 2}, "mean_difference": -0.0425, "mean_absolute_difference_as_percent_of_the_mean_size": 4.4, "mean_absolute_difference_in_changes_between_members_as_percent_of_their_mean_size": 26.3}}}]}